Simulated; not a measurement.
{"material": "F-43m GaN(100) on Pa-3 RuTe₂(100)", "family": "junctions of semiconductors and insulators", "design": {"substrate": "RuTe2", "film": "GaN F-43m", "fit": 1}, "method": "One abrupt interface between two stoichiometric slabs in vacuum, at 0 K, with the film strained to the substrate. Indices are on the axes of each space group's standard setting. Each crystal was relaxed beforehand in r²SCAN+rVV10 in VASP. The learned potential PET-MAD ranked its faces and endings, and with D3 chose the arrangement, and but for magnetic metals and some other magnets set the film's thinning and inner displacements and each slab's far face, which DFT holds as they are. r²SCAN+rVV10 in our DFT code (PAW, 480 eV, dipole correction) relaxed up to 6 Å on each side of the interface, and the same atoms of each slab alone, for up to three pairs of endings. The values are those of the pair with the highest work of separation less the cost of its two cuts, which is the potential's less what the bare slabs gain in DFT. Band edges are those of the unstrained bulk crystals in HSE06, plus any spin–orbit shift from r²SCAN in VASP, lined up by the atoms' potentials in each slab's middle, and followed to the interface along any field there.", "check_against_measurements": {"summary": "The valence offsets were compared with published measurements on 103 pairs, whatever face was measured, and the conduction offsets on 40, many of them derived from measured gaps. They were 0.91 and 0.93 eV off (root mean square). Half of the valence offsets were within 0.38 eV, but 19 missed by over 1 eV, and the worst by 3.9 eV. Sorted afterwards, those with a face that is said to be made neutral by a partly filled plane, or with a warning of a field, did no better than predicting no change, and those with a gap of over 6 eV were about 1.2 eV off. The work and the dipole are unchecked. About a fifth of the library was added after this comparison: most of its magnets, ordered alloys and semimetals, every crystal of over 24 atoms, and those with Pr, Nd or a noble gas.", "properties": {"valence offset": {"bar": "missed, with a mean error in a change of 0.92 eV, against a bar of 0.35 and 1.76 for predicting no change", "least_change_taken_as_resolved": "0.95 eV"}, "conduction offset": {"bar": "missed, with a mean error in a change of 0.70 eV, against a bar of 0.35 and 1.42 for predicting no change", "least_change_taken_as_resolved": "0.95 eV"}}}, "known_limit": "Our DFT code often warns that a k-mesh, which is shifted off Γ, lacks the crystal's symmetry. For 107 bulk crystals with that warning, the HSE06 gaps were within 0.1 eV of VASP's. Its effect on the slabs is untested.", "warnings": ["Nothing tests how far the two crystals would react in time, or whether this interface could be grown. Other faces, endings or oxygen contents can give very different values."], "caution": "Some of these results are doubtful; see the notes after them.", "substrate": {"formula": "RuTe2", "space_group": "Pa-3", "lattice_lengths_A": [6.417, 6.417, 6.417], "face": "(100)", "cells_in_the_ending": 1, "outer_planes_before_relaxing": "Te₂, Ru₂ at 0.8 Å, Te₂ at 1.6 Å", "on_the_relaxed_bare_face": "each element's outermost atom lies at a depth of 0.0 Å for Te and 0.9 Å for Ru", "hse06_gap_eV": 0.7, "r2scan_rvv10_gap_without_spin_orbit_coupling_eV": 0.26, "spin_orbit_coupling_included": true, "bare_ionisation_energy_eV": 5.64, "bare_electron_affinity_eV": 4.93}, "film": {"formula": "GaN", "space_group": "F-43m", "lattice_lengths_A": [4.497, 4.497, 4.497], "face": "(100)", "cells_in_the_ending": 2, "outer_planes_before_relaxing": "N, Ga₂ at 1.1 Å, N₂ at 2.2 Å", "on_the_relaxed_bare_face": "each element's outermost atom lies at a depth of 0.0 Å for N and 1.2 Å for Ga", "note": "The lattice lengths are the unstrained crystal's, and the bare levels the strained film's.", "hse06_gap_eV": 3.0, "r2scan_rvv10_gap_without_spin_orbit_coupling_eV": 2.14, "spin_orbit_coupling_included": true, "bare_ionisation_energy_eV": 9.19, "bare_electron_affinity_eV": 6.18}, "fit": "4 cells of GaN(100) on 1 of RuTe₂(100), with [011] along [010], in 41.2 Å² and 114 atoms; the film is strained by +0.9% and +0.9% in the plane and −1.0% along its normal", "values": {"valence_offset_eV": -1.43, "conduction_offset_eV": 0.87, "work_of_separation_J_per_m2": 2.44, "shortest_distance_across_A": 2.12, "interface_dipole_eV": 2.12, "alignment": "straddling (type I), with the lower conduction edge in RuTe₂ and the higher valence edge in RuTe₂"}, "standard_errors": {}, "definitions": {"valence_offset_eV": "The film's valence edge less the substrate's.", "conduction_offset_eV": "The film's conduction edge less the substrate's.", "work_of_separation_J_per_m2": "The energy to part the interface into two relaxed slabs, with the film still strained.", "shortest_distance_across_A": "The shortest distance between an atom of the substrate and one of the film.", "interface_dipole_eV": "How far joining raises the film's levels against the substrate's, from where a common vacuum level puts them."}, "search": ["the learned potential PET-MAD, with D3's dispersion, relaxed 32 placings of 2 pairs of endings, and has a work of separation of 2.33 J/m² for this one", "RuTe₂ ends, before relaxing and in one cell of its face, in Te₂, Ru₂ at 0.8 Å, Te₂ at 1.6 Å", "GaN(100) is made neutral by a partly filled outer plane, and ends, before relaxing and in 2 cells of its face, in N, Ga₂ at 1.1 Å, N₂ at 2.2 Å"], "other_endings": ["in the same DFT with GaN ending in Ga, N₂ at 1.1 Å, Ga₂ at 2.2 Å, which ranks 0.48 J/m² behind: valence offset −0.46 eV, conduction offset +1.84 eV, dipole −0.58 eV and work of separation 1.56 J/m², with a bare ionisation energy of 5.52 eV for GaN and N–Te nearest across (its joined cell's furthest atom, of Ga, moved 0.51 Å)"], "bonding": "shortest distance across 2.12 Å (N–Ru, the film's atom first); contacts within 1.17 times their covalent radii and 0.7 Å of both atoms' shortest: N–Ru 4.9 per nm² at 2.12 Å, Ga–Te 9.7 per nm² at 2.85–2.88 Å", "structure": {"cell_A": [[6.417, 0.0, 0.0], [0.0, 6.417, 0.0], [0.0, 0.0, 56.0]], "symbols": "Te Te Ru Ru Te Te Te Te Ru Ru Te Te Te Te Ru Ru Te Te Te Te Ru Ru Te Te Te Te Ru Ru Te Te Te Te Ru Ru Te Te Te Te Ru Ru Te Te N Ga Ga N N Ga Ga N N Ga Ga N N Ga Ga N N Ga Ga N N Ga Ga N N Ga Ga N N Ga Ga N N Ga Ga N N Ga Ga N N Ga Ga N N Ga Ga N N Ga Ga N N Ga Ga N N Ga Ga N N Ga Ga N N Ga Ga N N Ga Ga N", "substrate_atoms": 42, "positions_from_the_learned_potential_A": [[4.05, 5.57, 6.99], [5.56, 2.36, 7.0], [6.34, 0.07, 7.96], [3.27, 3.27, 7.96], [2.39, 0.84, 8.55], [0.81, 4.05, 8.54], [4.04, 4.05, 10.23], [5.58, 0.84, 10.23], [6.41, 3.21, 11.02], [3.21, 6.41, 11.02], [2.39, 2.39, 11.83], [0.81, 5.6, 11.83], [4.02, 5.6, 13.41], [5.6, 2.39, 13.41], [0.0, 0.0, 14.23], [3.21, 3.21, 14.23], [2.39, 0.81, 15.04], [0.81, 4.02, 15.04], [4.02, 4.02, 16.62], [5.6, 0.81, 16.62], [0.0, 3.21, 17.44], [3.21, 0.0, 17.44], [2.39, 2.39, 18.25], [0.81, 5.6, 18.25], [4.02, 5.6, 19.83], [5.6, 2.39, 19.83], [0.0, 0.0, 20.64], [3.21, 3.21, 20.64], [2.39, 0.81, 21.46], [0.81, 4.02, 21.46], [4.01, 4.02, 23.03], [5.61, 0.81, 23.03], [6.41, 3.21, 23.86], [3.21, 0.01, 23.86], [2.38, 2.41, 24.66], [0.82, 5.61, 24.66], [4.07, 5.59, 26.23], [5.56, 2.38, 26.23], [0.01, 0.03, 27.03], [3.2, 3.23, 27.03], [2.45, 0.81, 27.88], [0.77, 4.02, 27.88], [1.61, 5.44, 49.01], [6.15, 2.3, 47.8], [0.27, 5.5, 47.8], [6.42, 3.9, 46.71], [0.01, 0.69, 46.71], [1.61, 3.88, 45.59], [4.82, 3.91, 45.58], [1.61, 5.5, 44.49], [4.81, 5.5, 44.48], [0.0, 2.29, 43.37], [0.0, 5.5, 43.37], [0.0, 3.9, 42.25], [0.0, 0.69, 42.25], [4.81, 0.69, 41.14], [1.61, 0.69, 41.14], [1.61, 5.5, 40.03], [4.81, 5.5, 40.03], [0.0, 2.29, 38.91], [0.0, 5.5, 38.91], [0.0, 3.9, 37.8], [0.0, 0.69, 37.8], [1.61, 3.9, 36.69], [4.81, 3.9, 36.69], [1.61, 5.5, 35.57], [4.81, 5.5, 35.57], [0.01, 2.29, 34.48], [0.01, 5.5, 34.48], [0.01, 3.9, 33.36], [0.02, 0.68, 33.35], [4.81, 0.69, 32.3], [1.62, 0.7, 32.25], [1.63, 5.51, 31.09], [4.79, 5.49, 31.18], [3.26, 5.39, 29.97], [6.38, 5.67, 30.11], [5.99, 0.66, 28.97], [4.82, 2.24, 49.01], [2.94, 5.5, 47.8], [3.48, 2.3, 47.8], [3.21, 0.69, 46.71], [3.21, 3.9, 46.71], [4.81, 0.67, 45.59], [1.61, 0.7, 45.58], [4.81, 2.29, 44.49], [1.61, 2.29, 44.48], [3.21, 5.5, 43.37], [3.21, 2.29, 43.37], [3.21, 0.69, 42.25], [3.21, 3.9, 42.25], [1.61, 3.9, 41.14], [4.81, 3.9, 41.14], [4.81, 2.29, 40.03], [1.61, 2.29, 40.03], [3.21, 5.5, 38.91], [3.21, 2.29, 38.91], [3.21, 0.69, 37.8], [3.21, 3.9, 37.8], [4.81, 0.69, 36.69], [1.61, 0.69, 36.69], [4.81, 2.29, 35.57], [1.61, 2.29, 35.57], [3.21, 5.5, 34.48], [3.21, 2.3, 34.48], [3.2, 0.69, 33.36], [3.19, 3.89, 33.35], [1.59, 3.9, 32.25], [4.82, 3.9, 32.3], [4.84, 2.29, 31.19], [1.58, 2.3, 31.09], [6.37, 2.19, 29.97], [3.25, 2.46, 30.11], [3.63, 3.87, 28.96]], "relaxed_positions_A": [[4.05, 5.57, 6.99], [5.56, 2.36, 7.0], [6.34, 0.07, 7.96], [3.27, 3.27, 7.96], [2.39, 0.84, 8.55], [0.81, 4.05, 8.54], [4.04, 4.05, 10.23], [5.58, 0.84, 10.23], [6.41, 3.21, 11.02], [3.21, 6.41, 11.02], [2.39, 2.39, 11.83], [0.81, 5.6, 11.83], [4.02, 5.6, 13.41], [5.6, 2.39, 13.41], [0.0, 0.0, 14.23], [3.21, 3.21, 14.23], [2.39, 0.81, 15.04], [0.81, 4.02, 15.04], [4.02, 4.02, 16.62], [5.6, 0.81, 16.62], [0.0, 3.21, 17.44], [3.21, 0.0, 17.44], [2.39, 2.39, 18.25], [0.81, 5.6, 18.25], [4.02, 5.6, 19.83], [5.6, 2.39, 19.83], [0.0, 0.0, 20.64], [3.21, 3.21, 20.64], [2.39, 0.81, 21.46], [0.81, 4.02, 21.46], [4.02, 4.01, 23.04], [5.61, 0.81, 23.04], [6.41, 3.2, 23.87], [3.21, -0.01, 23.87], [2.39, 2.39, 24.67], [0.82, 5.6, 24.67], [4.07, 5.59, 26.23], [5.55, 2.38, 26.23], [0.01, 0.01, 27.04], [3.2, 3.22, 27.04], [2.45, 0.81, 27.88], [0.76, 4.02, 27.88], [1.61, 5.47, 49.0], [6.15, 2.33, 47.79], [0.27, 5.53, 47.79], [6.42, 3.93, 46.7], [0.01, 0.72, 46.7], [1.61, 3.91, 45.58], [4.82, 3.94, 45.57], [1.61, 5.53, 44.48], [4.81, 5.53, 44.47], [0.0, 2.32, 43.36], [0.0, 5.53, 43.36], [0.0, 3.93, 42.25], [0.0, 0.72, 42.25], [4.81, 0.72, 41.13], [1.61, 0.72, 41.13], [1.61, 5.53, 40.02], [4.81, 5.53, 40.02], [0.0, 2.32, 38.91], [0.0, 5.53, 38.91], [0.0, 3.93, 37.79], [0.0, 0.72, 37.79], [1.61, 3.93, 36.68], [4.81, 3.93, 36.68], [1.61, 5.53, 35.57], [4.81, 5.53, 35.57], [0.01, 2.32, 34.46], [0.01, 5.53, 34.46], [0.01, 3.93, 33.35], [0.03, 0.72, 33.35], [4.81, 0.72, 32.28], [1.62, 0.73, 32.21], [1.61, 5.54, 31.07], [4.79, 5.52, 31.19], [3.27, 5.44, 29.94], [6.35, 5.72, 30.06], [5.87, 0.71, 28.96], [4.82, 2.27, 49.0], [2.94, 5.54, 47.79], [3.48, 2.33, 47.79], [3.21, 0.72, 46.7], [3.21, 3.93, 46.7], [4.81, 0.7, 45.58], [1.61, 0.74, 45.57], [4.81, 2.32, 44.48], [1.61, 2.32, 44.47], [3.21, 5.53, 43.36], [3.21, 2.32, 43.36], [3.21, 0.72, 42.25], [3.21, 3.93, 42.25], [1.61, 3.93, 41.13], [4.81, 3.93, 41.13], [4.81, 2.32, 40.02], [1.61, 2.32, 40.02], [3.21, 5.53, 38.91], [3.21, 2.32, 38.91], [3.21, 0.72, 37.79], [3.21, 3.93, 37.79], [4.81, 0.72, 36.68], [1.61, 0.72, 36.68], [4.81, 2.32, 35.57], [1.61, 2.32, 35.57], [3.2, 5.53, 34.46], [3.2, 2.32, 34.46], [3.2, 0.72, 33.35], [3.19, 3.92, 33.35], [1.59, 3.94, 32.21], [4.81, 3.92, 32.28], [4.84, 2.31, 31.19], [1.6, 2.33, 31.07], [6.36, 2.23, 29.94], [3.28, 2.51, 30.06], [3.75, 3.92, 28.96]], "largest_force_eV_per_A": 0.059}, "notes_on_the_results": {"warnings": ["Alone, the slab of GaN has states deep in its gap, as a face that isn't fully reconstructed does. Its bare levels, the dipole and the work may therefore be far from a real surface's, and so may the line-up where the crystals hardly bond."]}, "run_times": ["structure search with the learned potential PET-MAD and D3 (114 atoms): 288 s on 16 vCPUs (AMD EPYC).", "r²SCAN+rVV10 potentials and edges of a bulk crystal in our DFT code, 2 runs (2 to 12 atoms): 6 to 9 s each on 16 vCPUs (AMD EPYC).", "HSE06 band edges of a bulk crystal in our DFT code, 2 runs (2 to 12 atoms): 4 to 16 s each on 16 vCPUs (AMD EPYC, Intel Xeon).", "r²SCAN+rVV10 relaxation of a slab in our DFT code, 5 runs (42 to 114 atoms): 77 to 1,591 s each on 16 vCPUs (AMD EPYC, Intel Xeon).", "r²SCAN+rVV10 single point of a slab in our DFT code, 5 runs (42 to 114 atoms): 36 to 280 s each on 16 vCPUs (AMD EPYC, Intel Xeon)."]}